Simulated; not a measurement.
{"material": "I4/mmm Ba₂SnO₄(001) on Fm-3m MgSe(100)", "family": "junctions of semiconductors and insulators", "design": {"substrate": "MgSe", "film": "Ba2SnO4", "fit": 1}, "method": "One abrupt interface between two stoichiometric slabs in vacuum, at 0 K, with the film strained to the substrate. Each crystal was relaxed beforehand in r²SCAN+rVV10 in VASP. The learned potential PET-MAD ranked its faces and endings, and with D3 chose the arrangement, and but for a ferromagnet set the film's thinning and inner displacements and each slab's far face, which DFT holds as they are. r²SCAN+rVV10 in our DFT code (PAW, 480 eV, dipole correction) relaxed up to 6 Å on each side of the interface, and the same atoms of each slab alone, for up to three pairs of endings. The values are those of the pair with the highest work of separation less what its two cuts cost in the potential. Band edges are those of the unstrained bulk crystals in HSE06, plus any spin–orbit shift from r²SCAN in VASP, lined up by the atoms' potentials in each slab's middle, and followed to the interface along any field there.", "check_against_measurements": {"summary": "The valence offsets were compared with published measurements on 103 pairs, whatever face was measured, and the conduction offsets on 40, many of them derived from measured gaps. They were 0.91 and 0.93 eV off (root mean square). Half of the valence offsets were within 0.38 eV, but 19 missed by over 1 eV, and the worst by 3.9 eV. Sorted afterwards, those with a face that is said to be made neutral by a partly filled plane, or with a warning of a field, did no better than predicting no change, and those with a gap of over 6 eV were about 1.2 eV off. The work and the dipole are unchecked. About a fifth of the library was added after this comparison: most of its magnets, ordered alloys and semimetals, every crystal of over 24 atoms, and those with Pr, Nd or a noble gas.", "properties": {"valence offset": {"bar": "missed, with a mean error in a change of 0.92 eV, against a bar of 0.35 and 1.76 for predicting no change", "least_change_taken_as_resolved": "0.95 eV"}, "conduction offset": {"bar": "missed, with a mean error in a change of 0.70 eV, against a bar of 0.35 and 1.42 for predicting no change", "least_change_taken_as_resolved": "0.95 eV"}}}, "known_limit": "Our DFT code often warns that a k-mesh, which is shifted off Γ, lacks the crystal's symmetry. For 107 bulk crystals with that warning, the HSE06 gaps were within 0.1 eV of VASP's. Its effect on the slabs is untested.", "warnings": ["Nothing tests whether the two crystals would react, or whether this interface could be grown. Other faces, endings or oxygen contents can give very different values."], "caution": "Some of these results are doubtful; see the notes after them.", "substrate": {"formula": "MgSe", "space_group": "Fm-3m", "lattice_lengths_A": [5.451, 5.451, 5.451], "face": "(100)", "cells_in_the_ending": 1, "outer_planes_before_relaxing": "MgSe, MgSe at 2.7 Å", "hse06_gap_eV": 2.54, "spin_orbit_coupling_included": true, "bare_ionisation_energy_eV": 5.5, "bare_electron_affinity_eV": 2.96}, "film": {"formula": "Ba2SnO4", "space_group": "I4/mmm", "lattice_lengths_A": [4.144, 4.144, 13.277], "face": "(001)", "cells_in_the_ending": 1, "outer_planes_before_relaxing": "BaO, SnO₂ at 2.1 Å", "hse06_gap_eV": 4.42, "spin_orbit_coupling_included": true, "bare_ionisation_energy_eV": 5.03, "bare_electron_affinity_eV": 0.61}, "fit": "4 cells of Ba₂SnO₄(001) on 5 of MgSe(100), with [100] along [01-3], in 74.3 Å² and 154 atoms; the film is strained by +4.0% and +4.0% in the plane and −2.5% along its normal", "values": {"valence_offset_eV": -1.89, "conduction_offset_eV": -0.0, "work_of_separation_J_per_m2": 0.62, "shortest_distance_across_A": 1.94, "interface_dipole_eV": -2.36, "alignment": "between types I and II, as the two conduction edges are nearly level"}, "standard_errors": {}, "definitions": {"valence_offset_eV": "The film's valence edge less the substrate's.", "conduction_offset_eV": "The film's conduction edge less the substrate's.", "work_of_separation_J_per_m2": "The energy to part the interface into two relaxed slabs, with the film still strained.", "shortest_distance_across_A": "The shortest distance between an atom of the substrate and one of the film.", "interface_dipole_eV": "How far joining raises the film's levels against the substrate's, from where a common vacuum level puts them."}, "search": ["the learned potential PET-MAD, with D3's dispersion, relaxed 32 placings, and has a work of separation of 0.71 J/m² for this one", "MgSe ends, before relaxing and in one cell of its face, in MgSe, MgSe at 2.7 Å", "Ba₂SnO₄ ends, before relaxing and in one cell of its face, in BaO, SnO₂ at 2.1 Å"], "other_endings": [], "bonding": "shortest distance across 1.94 Å (O–Mg, the film's atom first); contacts within 1.17 times their covalent radii and 0.7 Å of both atoms' shortest: O–Mg 2.7 per nm² at 1.94 Å, Ba–Se 8.1 per nm² at 3.19–3.76 Å, Ba–Mg 4.0 per nm² at 3.47–3.91 Å", "structure": {"cell_A": [[3.854, 7.709, 0.0], [-7.709, 3.854, 0.0], [0.0, 0.0, 50.4]], "symbols": "Mg Se Mg Se Mg Se Mg Se Mg Se Mg Se Mg Se Mg Se Mg Se Mg Se Mg Se Mg Se Mg Se Mg Se Mg Se Mg Se Mg Se Mg Se Mg Se Mg Se Mg Se Mg Se Mg Se Mg Se Mg Se Mg Se Mg Se Mg Se Mg Se Mg Se Mg Se Mg Se Mg Se Mg Se Mg Se O Ba Sn O O Ba O O Ba Sn O O Ba O O Ba Sn O O Ba O O Ba Sn O O Ba O O Ba Sn O O Ba O O Ba Sn O O Ba O O Ba Sn O O Ba O O Ba Sn O O Ba O O Ba Sn O O Ba O O Ba Sn O O Ba O O Ba Sn O O Ba O O Ba Sn O O Ba O", "substrate_atoms": 70, "positions_from_the_learned_potential_A": [[-3.85, 7.71, 7.21], [-1.92, 5.77, 7.0], [-1.93, 5.78, 9.73], [-3.86, 7.71, 9.84], [-3.85, 7.71, 12.53], [-1.93, 5.78, 12.53], [-1.93, 5.78, 15.25], [-3.85, 7.71, 15.25], [-3.85, 7.71, 17.98], [-1.93, 5.78, 17.98], [-1.88, 5.7, 20.78], [-3.83, 7.71, 20.59], [-3.33, 4.34, 24.43], [-1.78, 6.07, 23.53], [-3.85, 11.56, 7.21], [-1.92, 9.63, 7.0], [-1.93, 9.64, 9.73], [3.85, 7.71, 9.84], [-3.85, 11.56, 12.53], [-1.93, 9.64, 12.53], [-1.93, 9.64, 15.25], [-3.85, 11.56, 15.25], [-3.85, 11.56, 17.98], [-1.93, 9.64, 17.98], [-1.91, 9.74, 20.77], [3.79, 7.71, 20.7], [-3.83, 7.73, 23.08], [-2.11, 9.67, 23.56], [0.01, 3.85, 7.21], [-5.78, 5.77, 7.0], [-5.78, 5.78, 9.73], [-0.0, 3.85, 9.84], [0.0, 3.85, 12.53], [-5.78, 5.78, 12.53], [-5.78, 5.78, 15.25], [0.0, 3.85, 15.25], [0.0, 3.85, 17.98], [-5.78, 5.78, 17.98], [-5.76, 5.75, 20.74], [0.03, 3.81, 20.68], [3.64, 7.52, 23.26], [-5.51, 5.57, 23.55], [0.01, 7.71, 7.21], [1.93, 5.77, 7.0], [1.93, 5.78, 9.73], [-0.0, 7.71, 9.84], [0.0, 7.71, 12.53], [1.93, 5.78, 12.53], [1.93, 5.78, 15.25], [0.0, 7.71, 15.25], [0.0, 7.71, 17.98], [1.93, 5.78, 17.98], [1.84, 5.7, 20.76], [0.02, 7.75, 20.71], [0.46, 3.3, 24.41], [1.83, 5.6, 23.55], [-3.85, 3.85, 7.21], [-1.92, 1.92, 7.0], [-1.93, 1.93, 9.73], [-3.86, 3.85, 9.84], [-3.85, 3.85, 12.53], [-1.93, 1.93, 12.53], [-1.93, 1.93, 15.25], [-3.85, 3.85, 15.25], [-3.85, 3.85, 17.98], [-1.93, 1.93, 17.98], [-1.93, 2.04, 20.7], [-3.84, 3.87, 20.67], [-0.09, 8.01, 23.27], [-1.86, 2.0, 23.54], [-3.16, 4.83, 43.4], [-0.27, 5.8, 43.25], [-3.16, 4.84, 41.4], [-1.24, 3.87, 41.4], [-2.2, 6.76, 41.4], [-0.28, 5.8, 39.53], [-3.16, 4.84, 39.36], [-0.27, 5.8, 36.96], [-3.16, 4.83, 36.8], [-0.27, 5.8, 34.93], [-2.2, 6.76, 34.93], [-1.23, 3.87, 34.93], [2.62, 6.76, 33.06], [-0.27, 5.79, 32.89], [-3.21, 4.96, 30.44], [-0.33, 5.77, 30.33], [-3.19, 4.81, 28.39], [-1.27, 3.88, 28.48], [-2.25, 6.7, 28.26], [-0.18, 5.97, 26.58], [2.64, 6.78, 26.53], [-1.24, 8.69, 43.4], [-2.2, 1.95, 43.25], [-1.23, 8.69, 41.4], [0.69, 7.72, 41.4], [-4.13, 2.91, 41.4], [-2.2, 1.94, 39.53], [-1.23, 8.69, 39.36], [-2.2, 1.94, 36.96], [-1.23, 8.69, 36.8], [-2.2, 1.94, 34.93], [-4.12, 2.91, 34.93], [0.69, 7.72, 34.93], [0.69, 2.91, 33.06], [-2.2, 1.94, 32.89], [-1.33, 8.52, 30.51], [-2.15, 1.96, 30.35], [-1.23, 8.66, 28.51], [0.71, 7.69, 28.61], [-4.15, 2.91, 28.63], [-2.24, 1.83, 26.72], [0.53, 3.2, 26.32], [0.69, 2.91, 43.4], [-4.12, 7.73, 43.25], [0.69, 2.91, 41.4], [-5.09, 5.8, 41.4], [1.65, 4.84, 41.4], [-4.13, 7.72, 39.53], [0.69, 2.91, 39.36], [-4.12, 7.72, 36.96], [0.69, 2.91, 36.8], [-4.12, 7.72, 34.93], [1.66, 4.83, 34.93], [-5.09, 5.8, 34.93], [-1.23, 8.69, 33.06], [-4.12, 7.72, 32.89], [0.73, 2.89, 30.44], [-4.12, 7.67, 30.32], [0.69, 2.95, 28.39], [-5.11, 5.83, 28.22], [1.67, 4.83, 28.47], [-4.13, 7.91, 26.52], [-1.06, 8.71, 26.54], [2.62, 6.76, 43.4], [-6.05, 3.87, 43.25], [2.62, 6.76, 41.4], [-3.16, 9.65, 41.4], [-0.27, 0.98, 41.4], [-6.06, 3.87, 39.53], [2.62, 6.76, 39.36], [-6.05, 3.87, 36.96], [2.62, 6.76, 36.8], [-6.05, 3.87, 34.93], [-0.27, 0.98, 34.93], [-3.16, 9.65, 34.93], [-3.16, 4.83, 33.06], [-6.05, 3.87, 32.89], [2.74, 6.81, 30.51], [-6.07, 3.93, 30.34], [2.65, 6.76, 28.52], [-3.15, 9.62, 28.45], [-0.21, 1.03, 28.41], [-6.05, 3.71, 26.58], [-3.29, 4.42, 26.34]], "relaxed_positions_A": [[-3.85, 7.71, 7.21], [-1.92, 5.77, 7.0], [-1.93, 5.78, 9.73], [-3.86, 7.71, 9.84], [-3.85, 7.71, 12.53], [-1.93, 5.78, 12.53], [-1.93, 5.78, 15.25], [-3.85, 7.71, 15.25], [-3.85, 7.71, 17.98], [-1.93, 5.78, 17.98], [-1.88, 5.7, 20.77], [-3.83, 7.71, 20.6], [-3.34, 4.34, 24.43], [-1.77, 6.07, 23.58], [-3.85, 11.56, 7.21], [-1.92, 9.63, 7.0], [-1.93, 9.64, 9.73], [3.85, 7.71, 9.84], [-3.85, 11.56, 12.53], [-1.93, 9.64, 12.53], [-1.93, 9.64, 15.25], [-3.85, 11.56, 15.25], [-3.85, 11.56, 17.98], [-1.93, 9.64, 17.98], [-1.91, 9.73, 20.75], [3.79, 7.71, 20.71], [-3.83, 7.72, 23.08], [-2.11, 9.68, 23.59], [0.01, 3.85, 7.21], [-5.78, 5.77, 7.0], [-5.78, 5.78, 9.73], [-0.0, 3.85, 9.84], [0.0, 3.85, 12.53], [-5.78, 5.78, 12.53], [-5.78, 5.78, 15.25], [0.0, 3.85, 15.25], [0.0, 3.85, 17.98], [-5.78, 5.78, 17.98], [-5.76, 5.74, 20.73], [0.03, 3.81, 20.7], [3.65, 7.52, 23.24], [-5.51, 5.57, 23.58], [0.01, 7.71, 7.21], [1.93, 5.77, 7.0], [1.93, 5.78, 9.73], [-0.0, 7.71, 9.84], [0.0, 7.71, 12.53], [1.93, 5.78, 12.53], [1.93, 5.78, 15.25], [0.0, 7.71, 15.25], [0.0, 7.71, 17.98], [1.93, 5.78, 17.98], [1.84, 5.7, 20.75], [0.02, 7.75, 20.71], [0.46, 3.31, 24.41], [1.83, 5.59, 23.59], [-3.85, 3.85, 7.21], [-1.92, 1.92, 7.0], [-1.93, 1.93, 9.73], [-3.86, 3.85, 9.84], [-3.85, 3.85, 12.53], [-1.93, 1.93, 12.53], [-1.93, 1.93, 15.25], [-3.85, 3.85, 15.25], [-3.85, 3.85, 17.98], [-1.93, 1.93, 17.98], [-1.93, 2.04, 20.68], [-3.84, 3.87, 20.7], [-0.08, 8.01, 23.25], [-1.86, 2.0, 23.57], [-3.17, 4.83, 43.43], [-0.28, 5.8, 43.28], [-3.17, 4.84, 41.42], [-1.25, 3.87, 41.42], [-2.21, 6.76, 41.42], [-0.29, 5.8, 39.55], [-3.17, 4.84, 39.39], [-0.28, 5.8, 36.98], [-3.17, 4.83, 36.82], [-0.28, 5.8, 34.95], [-2.21, 6.76, 34.95], [-1.24, 3.87, 34.95], [2.61, 6.76, 33.08], [-0.28, 5.79, 32.92], [-3.23, 4.95, 30.46], [-0.34, 5.76, 30.34], [-3.2, 4.81, 28.4], [-1.27, 3.88, 28.51], [-2.26, 6.69, 28.3], [-0.17, 5.97, 26.59], [2.65, 6.78, 26.58], [-1.25, 8.69, 43.43], [-2.21, 1.95, 43.28], [-1.24, 8.69, 41.42], [0.68, 7.72, 41.42], [-4.14, 2.91, 41.42], [-2.21, 1.94, 39.55], [-1.24, 8.69, 39.39], [-2.21, 1.94, 36.98], [-1.24, 8.69, 36.82], [-2.21, 1.94, 34.95], [-4.14, 2.91, 34.95], [0.68, 7.72, 34.95], [0.68, 2.91, 33.08], [-2.21, 1.94, 32.92], [-1.33, 8.5, 30.54], [-2.15, 1.96, 30.36], [-1.24, 8.66, 28.56], [0.71, 7.69, 28.63], [-4.16, 2.9, 28.66], [-2.25, 1.82, 26.74], [0.51, 3.21, 26.35], [0.68, 2.91, 43.43], [-4.13, 7.73, 43.28], [0.68, 2.91, 41.42], [-5.1, 5.8, 41.42], [1.64, 4.84, 41.42], [-4.14, 7.72, 39.55], [0.68, 2.91, 39.39], [-4.14, 7.72, 36.98], [0.68, 2.91, 36.82], [-4.14, 7.72, 34.95], [1.65, 4.83, 34.95], [-5.1, 5.8, 34.95], [-1.24, 8.69, 33.08], [-4.13, 7.72, 32.92], [0.72, 2.89, 30.47], [-4.13, 7.66, 30.33], [0.68, 2.95, 28.4], [-5.12, 5.82, 28.25], [1.67, 4.83, 28.5], [-4.1, 7.92, 26.53], [-1.09, 8.71, 26.59], [2.61, 6.76, 43.43], [-6.06, 3.87, 43.28], [2.61, 6.76, 41.42], [-3.17, 9.65, 41.42], [-0.28, 0.98, 41.42], [-6.07, 3.87, 39.55], [2.61, 6.76, 39.39], [-6.06, 3.87, 36.98], [2.61, 6.76, 36.82], [-6.06, 3.87, 34.95], [-0.28, 0.98, 34.95], [-3.17, 9.65, 34.95], [-3.17, 4.83, 33.08], [-6.06, 3.87, 32.92], [2.72, 6.82, 30.55], [-6.07, 3.95, 30.34], [2.64, 6.76, 28.55], [-3.15, 9.62, 28.51], [-0.23, 1.04, 28.45], [-6.06, 3.7, 26.59], [-3.3, 4.4, 26.37]], "largest_force_eV_per_A": 0.064}, "notes_on_the_results": {"warnings": ["The interface has rearranged, moving an atom of Mg in MgSe by 1.2 Å. The work includes that, and another search could end elsewhere."]}, "run_times": ["structure search with the learned potential PET-MAD and D3 (154 atoms): 323 s on 16 vCPUs (AMD EPYC).", "r²SCAN+rVV10 potentials and edges of a bulk crystal in our DFT code, 2 runs (2 to 7 atoms): 5 s each on 16 vCPUs (AMD EPYC).", "HSE06 band edges of a bulk crystal in our DFT code, 2 runs (2 to 7 atoms): 6 to 8 s each on 16 vCPUs (AMD EPYC, Intel Xeon).", "r²SCAN+rVV10 relaxation of a slab in our DFT code, 3 runs (70 to 154 atoms): 56 to 475 s each on 16 vCPUs (AMD EPYC).", "r²SCAN+rVV10 single point of a slab in our DFT code, 3 runs (70 to 154 atoms): 81 to 367 s each on 16 vCPUs (AMD EPYC)."]}